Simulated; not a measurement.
{"property": "wetting of a surface by a metal: the energies of its first pseudomorphic layers", "metal": "Nb", "substrate": "Mo(100)", "series": ["Whole layers on Mo(100), by the metal", "Whole layers of Nb, by the substrate"], "slab": "The slab was cut from the bulk crystal, and its lowest 2 atoms are held. Its cell has 10 atoms.", "method": "Plane-wave PAW DFT, with a dipole correction, a 15×15 k-mesh and 0.15 eV of Gaussian smearing, from which the energies are extrapolated to none. r²SCAN+rVV10 (cutoff 450 eV) chose the structures. PBEsol (420 eV), rev-vdW-DF2 (420 eV) and RPBE (420 eV) relaxed those again wherever they give a value, with no wider search. Each of these has its own lattice constant. In the DFT code each final energy had a search for lower electronic states with collinear spins, which doesn't try every magnetic order. There is no spin–orbit, zero-point or thermal term, and no vibrations were calculated. The free atom is in each method's lowest state, which needn't be the real atom's.", "search": "Each layer has one atom in the face's smallest cell. It was relaxed from each deep hollow of the best stack so far. Each method then relaxed the best again from a shifted start with no symmetry, while the other places may be saddles. The buried layer began as the first, with its atom and the substrate's top one swapped. The face's smallest cell allows nothing with a longer period, such as a slightly denser or looser layer, a dislocation, a ripple, or an alloy or antiferromagnetic order within a layer, any of which could lie lower. The clean face is unreconstructed too, which favours wetting where the real one reconstructs.", "definitions": "A layer's energy is the best stack's with it less the best without it, for each atom, over the unstrained bulk metal. If the first is negative, a whole layer is lower than large islands on this bare surface, so the metal wets it in equilibrium. If it's positive, this pseudomorphic layer alone doesn't wet.", "known_errors": "This method missed our own mark against measurements. In r²SCAN+rVV10 the first layer's sign gave the observed growth in 29 of 35 pairs, and wrongly said 'wets' in 1 and 'does not wet' in 5, while guessing that metals alone are wetted gets 29. Most of the latter misses are cobalt's. Real growth needn't be in equilibrium, and no nitride or carbide was among those pairs. On twelve of their own faces, metals' layers, which should be zero, were within 0.04 eV of it (about 1% of their cohesive energies). The smallest cell can hold a layer that isn't stable. Growing a stack layer by layer can miss a lower one. ", "doubts": ["Some of these results are doubtful; see the notes after them."], "layers'_energies_over_the_bulk_metal_eV": {"layer 1": {"r²SCAN+rVV10": -0.54, "PBEsol": -0.48, "rev-vdW-DF2": -0.46, "RPBE": -0.43}, "layer 2": {"r²SCAN+rVV10": -0.01, "PBEsol": 0.01, "rev-vdW-DF2": 0.0, "RPBE": -0.01}, "layer 3": {"r²SCAN+rVV10": -0.09, "PBEsol": -0.08, "rev-vdW-DF2": -0.08, "RPBE": -0.08}}, "agreement_on_the_sign": {"layer 1": "all 4 methods agree", "layer 2": "too close to tell, as a value is within 0.04 eV of zero", "layer 3": "all 4 methods agree"}, "first_layer's_change_of_the_surface_energy_J_per_m2": {"r²SCAN+rVV10": -0.88, "PBEsol": -0.79, "rev-vdW-DF2": -0.74, "RPBE": -0.68}, "first_layer's_binding_against_free_atoms_eV": {"r²SCAN+rVV10": 7.3, "PBEsol": 8.19, "rev-vdW-DF2": 7.8, "RPBE": 6.82}, "first_layer_buried_under_the_substrate's_top_layer_over_lying_on_it_eV": {"r²SCAN+rVV10": 0.39, "PBEsol": 0.43, "rev-vdW-DF2": 0.4, "RPBE": 0.37}, "free_atom's_unpaired_electrons": {"r²SCAN+rVV10": 5.0, "PBEsol": 5.0, "rev-vdW-DF2": 5.0, "RPBE": 5.0}, "bulk_metal_cohesive_energy_eV": {"r²SCAN+rVV10": 6.76, "PBEsol": 7.7, "rev-vdW-DF2": 7.34, "RPBE": 6.39}, "in_r²SCAN+rVV10": {"surface_cell_ang": [[3.143, 0.0], [0.0, 3.143]], "bulk_metal": "bcc, with a = 3.294 Å", "principal_strains_of_the_layers_percent": {"against its own bcc (100)": [-4.6, -4.6]}, "clean_slab": {"work_function_eV": 3.92}, "with 1 layer": {"neighbours_beneath_from_the_first_layer_up": ["4 Mo at 2.71 Å and 1 Mo at 3.11 Å, and straight above Mo at a depth of 3.11 Å"], "bader_charges_from_the_first_layer_up_e": [0.28], "Hirshfeld_moments_from_the_first_layer_up_muB": [-0.81], "top_layer's_d_band_centre_within_-10_to_8_eV_of_the_Fermi_level_eV": 0.59, "work_function_eV": 3.83, "atoms_ang": ["Mo 0.000 0.000 2.000", "Mo 1.572 1.572 3.572", "Mo 0.000 0.000 5.131", "Mo 1.572 1.572 6.695", "Mo 0.000 0.000 8.283", "Mo 1.572 1.572 9.840", "Mo 0.000 0.000 11.427", "Mo 1.572 1.572 12.972", "Mo 0.000 0.000 14.579", "Mo 1.572 1.572 16.130", "Nb 3.143 3.143 17.687"]}, "with 2 layers": {"neighbours_beneath_from_the_first_layer_up": ["4 Mo at 2.75 Å and 1 Mo at 3.20 Å, and straight above Mo at a depth of 3.20 Å", "4 Nb at 2.80 Å, and straight above Mo at a depth of 3.31 Å"], "bader_charges_from_the_first_layer_up_e": [0.36, -0.08], "Hirshfeld_moments_from_the_first_layer_up_muB": [0.03, 0.23], "top_layer's_d_band_centre_within_-10_to_8_eV_of_the_Fermi_level_eV": 0.57, "work_function_eV": 4.08, "atoms_ang": ["Mo 0.000 0.000 2.000", "Mo 1.572 1.572 3.572", "Mo 0.000 0.000 5.127", "Mo 1.572 1.572 6.700", "Mo 0.000 0.000 8.275", "Mo 1.572 1.572 9.844", "Mo 0.001 0.001 11.417", "Mo 1.573 1.573 12.994", "Mo 0.001 0.001 14.554", "Mo 1.573 1.573 16.142", "Nb 3.145 3.145 17.755", "Nb 4.716 4.716 19.456"]}, "with 3 layers": {"neighbours_beneath_from_the_first_layer_up": ["4 Mo at 2.79 Å and 1 Mo at 3.21 Å, and straight above Mo at a depth of 3.21 Å", "4 Nb at 2.81 Å, and straight above Mo at a depth of 3.40 Å", "4 Nb at 2.75 Å, and straight above Nb at a depth of 3.34 Å"], "bader_charges_from_the_first_layer_up_e": [0.36, 0.05, -0.09], "Hirshfeld_moments_from_the_first_layer_up_muB": [-0.01, 0.0, 0.0], "top_layer's_d_band_centre_within_-10_to_8_eV_of_the_Fermi_level_eV": 0.65, "work_function_eV": 4.07, "atoms_ang": ["Mo 0.000 0.000 2.000", "Mo 1.572 1.572 3.572", "Mo 0.001 0.001 5.133", "Mo 1.573 1.573 6.698", "Mo 0.002 0.002 8.284", "Mo 1.574 1.574 9.836", "Mo 0.003 0.003 11.432", "Mo 1.575 1.575 12.981", "Mo 0.004 0.004 14.583", "Mo 1.576 1.576 16.109", "Nb 3.148 3.148 17.789", "Nb 4.720 4.720 19.504", "Nb 6.292 6.292 21.129"]}, "with the buried layer": {"top_atoms_ang": ["Mo 1.572 1.572 12.997", "Mo 0.000 0.000 14.552", "Nb 1.572 1.572 16.210", "Mo 3.143 3.143 17.702"]}}, "notes_on_the_results": {"doubts": ["The program questioned the state or energy of the free atom in PBEsol (fractionally_occupied_shell) and the free atom in rev-vdW-DF2 (fractionally_occupied_shell).", "The clean slab is magnetic in r²SCAN+rVV10, which may be an artefact, and the energies there include whatever of that magnetism the metal quenches."]}, "run_times": ["r²SCAN+rVV10 relaxation of a bulk metal in the DFT code, 2 runs (1 atoms): 9 to 10 s each on 8 vCPUs (AMD EPYC).", "r²SCAN+rVV10 relaxation of a clean slab (10 atoms): 305 s on 16 vCPUs (AMD EPYC).", "r²SCAN+rVV10 relaxation of whole layers, with the search for lower states, in the DFT code, 4 runs (11 to 13 atoms): 441 to 546 s each on 8 vCPUs (AMD EPYC).", "r²SCAN+rVV10 relaxation of whole layers from a shifted start, with no symmetry, in the DFT code, 8 runs (11 to 13 atoms): 280 to 672 s each on 8 vCPUs (AMD EPYC).", "PBEsol relaxation of a bulk metal in the DFT code, 2 runs (1 atoms): 7 to 8 s each on 8 vCPUs (AMD EPYC).", "PBEsol relaxation of a clean slab (10 atoms): 18 s on 16 vCPUs (AMD EPYC).", "PBEsol relaxation of whole layers, with the search for lower states, in the DFT code, 4 runs (11 to 13 atoms): 115 to 171 s each on 8 vCPUs (AMD EPYC).", "PBEsol relaxation of whole layers from a shifted start, with no symmetry, in the DFT code, 4 runs (11 to 13 atoms): 61 to 114 s each on 8 vCPUs (AMD EPYC).", "rev-vdW-DF2 relaxation of a bulk metal in the DFT code, 2 runs (1 atoms): 7 to 9 s each on 8 vCPUs (AMD EPYC).", "rev-vdW-DF2 relaxation of a clean slab (10 atoms): 24 s on 16 vCPUs (AMD EPYC).", "rev-vdW-DF2 relaxation of whole layers, with the search for lower states, in the DFT code, 4 runs (11 to 13 atoms): 159 to 364 s each on 8 vCPUs (AMD EPYC, Intel Xeon).", "rev-vdW-DF2 relaxation of whole layers from a shifted start, with no symmetry, in the DFT code, 4 runs (11 to 13 atoms): 63 to 88 s each on 8 vCPUs (AMD EPYC).", "RPBE relaxation of a bulk metal in the DFT code, 2 runs (1 atoms): 7 to 8 s each on 8 vCPUs (AMD EPYC).", "RPBE relaxation of a clean slab (10 atoms): 20 s on 16 vCPUs (AMD EPYC).", "RPBE relaxation of whole layers, with the search for lower states, in the DFT code, 4 runs (11 to 13 atoms): 201 to 299 s each on 8 vCPUs (AMD EPYC, Intel Xeon).", "RPBE relaxation of whole layers from a shifted start, with no symmetry, in the DFT code, 4 runs (11 to 13 atoms): 59 to 212 s each on 8 vCPUs (AMD EPYC).", "r²SCAN+rVV10 single point of a clean slab, with the search for lower states, in the DFT code (10 atoms): 146 s on 16 vCPUs (AMD EPYC).", "r²SCAN+rVV10 states of a free atom in the DFT code (1 atoms): 89 s on 8 vCPUs (AMD EPYC).", "PBEsol single point of a clean slab, with the search for lower states, in the DFT code (10 atoms): 52 s on 16 vCPUs (AMD EPYC).", "PBEsol states of a free atom in the DFT code (1 atoms): 28 s on 8 vCPUs (AMD EPYC).", "rev-vdW-DF2 single point of a clean slab, with the search for lower states, in the DFT code (10 atoms): 54 s on 16 vCPUs (AMD EPYC).", "rev-vdW-DF2 states of a free atom in the DFT code (1 atoms): 267 s on 8 vCPUs (AMD EPYC).", "RPBE single point of a clean slab, with the search for lower states, in the DFT code (10 atoms): 62 s on 16 vCPUs (AMD EPYC).", "RPBE states of a free atom in the DFT code (1 atoms): 17 s on 8 vCPUs (AMD EPYC)."]}